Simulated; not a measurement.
{"formula": "La6MnGe2S14", "space_group": "P3", "property": "a calculation that gave no result", "of": {"calculation": "an absorption spectrum", "settings": {"gap": "HSE06", "wavelength": 589, "thickness": 500}}, "method": {"name": "an absorption spectrum, for the crystal as relaxed in r²SCAN", "program": "dft"}, "notes": ["The remaining notes are on the crystal's structure and ground state.", "r²SCAN can choose the wrong magnetic order, or give one to a crystal that really has none."], "caution": "The crystal's structure or ground state is in some doubt; see the notes after the results.", "structure": {"cell": {"a": 10.392, "c": 5.843}, "sites": [["La", "3d", 0.1245, 0.3567, 0], ["La", "3d", 0.3563, 0.2307, 0.5061], ["Mn", "1a", 0, 0, 0.2395], ["Ge", "1b", "1/3", "2/3", 0.5827], ["Ge", "1c", "2/3", "1/3", 0.0909], ["S", "1b", "1/3", "2/3", 0.2103], ["S", "1c", "2/3", "1/3", 0.7178], ["S", "3d", 0.0864, 0.2436, 0.4753], ["S", "3d", 0.1089, 0.5883, 0.732], ["S", "3d", 0.2435, 0.1595, 0], ["S", "3d", 0.5216, 0.1084, 0.2381]], "relaxed_in": "r²SCAN", "starting_structure": "a guess, made by putting other elements into another crystal's structure, and relaxing or resizing it with learned potentials"}, "ground_state": {"method": "r²SCAN", "program": "dft", "energy_above_hull_meV_per_atom": 0, "magnetic_order": "antiferromagnetic"}, "notes_on_the_results": {"notes": ["It was stopped before it finished.", "The remaining notes are on the crystal's structure and ground state.", "Without a U, the gap in r²SCAN of a compound with moments on an open d shell can be several times too narrow."]}, "run_times": {"this_calculation": ["r²SCAN single point with independent-particle optics, unfinished (46 atoms, 64 k-points, 354 empty bands, spin-polarised): 5.0 h on 32 vCPUs (AMD EPYC)."]}}